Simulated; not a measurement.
{"formula": "BaAl2SiS6", "space_group": "P1", "property": "lattice thermal conductivity", "of": {"temperature_K": 300}, "method": {"name": "the phonons' Boltzmann equation with three-phonon, four-phonon and isotope scattering, and wave-like tunnelling between branches, on forces from r²SCAN", "program": "The DFT code, phono3py 4.13 and FourPhonon 1.3, with our own scripts for the force constants", "known_error": "In our test of r²SCAN near 300 K on 44 crystals that are bonded in three dimensions, it lay typically 13% above single crystals' measured values and 50% above polycrystals', and one in ten was off by a factor of 2."}, "notes": ["The crystal is taken as perfectly ordered, and any mixing of its elements on one kind of site, as in a solid solution, would usually lower the conductivity, and greatly if their masses differ widely.", "The conductivity is a mean over directions, for the perfect lattice as it is at 0 K, whether or not that survives to this temperature.", "The force constants were fitted to the forces in 296 randomly displaced supercells, with Born charges found by perturbation theory with r²SCAN.", "The strongest bonds set the cubic forces' share, which says little of a loosely held atom.", "The carriers' medians are weighted by the heat that each mode carries, and that of the free path needn't be the product of the other two. These medians follow whichever modes still carry the heat, so more scattering can raise them.", "Branches are counted from the lowest at each wavevector.", "The phonons' mesh has 891 wavevectors, and a listed mode's share of the heat is that of all its equivalent wavevectors together. The modes nearest Γ also stand for the longer waves that the mesh misses, so their shares, and those of the lowest frequencies, depend on the mesh.", "Tunnelling between branches is in the conductivity, and is left out of the shares of the heat and of the medians.", "Wavevectors q are in the reciprocal axes of the conventional cell.", "The remaining notes are on the crystal's structure and ground state.", "The gap in r²SCAN is typically 20 to 30% too narrow, by our tests."], "structure": {"cell": {"a": 6.157, "b": 6.241, "c": 6.398, "alpha": 99.28, "beta": 103.82, "gamma": 98.17}, "sites": [["Ba", "1a", 0, 0, 0], ["Al", "1a", 0.5247, 0.3865, 0.8238], ["Al", "1a", 0.7869, 0.5255, 0.4163], ["Si", "1a", 0.3699, 0.8133, 0.556], ["S", "1a", 0.1092, 0.5936, 0.2998], ["S", "1a", 0.2458, 0.1172, 0.5817], ["S", "1a", 0.4219, 0.7231, 0.8681], ["S", "1a", 0.5653, 0.2629, 0.1372], ["S", "1a", 0.6788, 0.858, 0.4637], ["S", "1a", 0.8582, 0.4332, 0.7454]], "relaxed_in": "r²SCAN", "starting_structure": "a guess, made by putting other elements into another crystal's structure, and relaxing or resizing it with learned potentials"}, "values": {"conductivity_W_per_m_K": 1.3, "conductivity_by_axis_W_per_m_K": {"a": 1.2, "b": 1.3, "c": 1.2}, "principal_conductivities_W_per_m_K": [1.1, 1.2, 1.4], "isotopically_pure_conductivity_W_per_m_K": 1.3, "conductivity_in_100_nm_grains_W_per_m_K": 1.0, "conductivity_by_axis_within_one_100_nm_grain_W_per_m_K": {"a": 1.0, "b": 1.1, "c": 0.95}, "frequency_below_which_heat_is_carried_in_100_nm_grains_cm-1": {"50%": 67, "90%": 251}, "percent_of_heat_by_the_lowest_three_branches_in_100_nm_grains": 49, "lattice_thermal_diffusivity_mm2_per_s": 0.83, "isochoric_heat_capacity_MJ_per_m3_K": 1.52, "heat_carriers": {"median_free_path_nm": 11, "median_speed_km_per_s": 2.0, "median_lifetime_ps": 5.2, "percent_of_heat_capacity_that_carries_half_the_heat": 0.98}, "frequency_below_which_heat_is_carried_cm-1": {"50%": 40, "90%": 230}, "percent_of_heat_by_frequency_cm-1": {"0 to 50": 56, "50 to 100": 13, "100 to 150": 6, "150 to 200": 10, "200 to 250": 7, "250 to 300": 0, "300 to 350": 1, "350 to 400": 1, "400 to 450": 2, "over 450": 4}, "percent_of_heat_by_branch": {"1": 19, "2": 19, "3": 21, "4": 5, "5": 4, "6": 2, "7 to 30": 30}, "modes_that_carry_the_most_heat": [{"branch": 3, "at": "q = (0, 1/9, 0)", "equivalent_wavevectors": 2, "frequency_cm-1": 30, "speed_km_per_s": 4.6, "lifetime_ps": 20, "percent_of_heat": 3.0}, {"branch": 3, "at": "q = (1/11, 0, 0)", "equivalent_wavevectors": 2, "frequency_cm-1": 25, "speed_km_per_s": 4.7, "lifetime_ps": 25, "percent_of_heat": 3.0}, {"branch": 3, "at": "q = (0, 0, 1/9)", "equivalent_wavevectors": 2, "frequency_cm-1": 29, "speed_km_per_s": 4.5, "lifetime_ps": 21, "percent_of_heat": 2.9}, {"branch": 2, "at": "q = (1/11, 0, −1/9)", "equivalent_wavevectors": 2, "frequency_cm-1": 21, "speed_km_per_s": 3.1, "lifetime_ps": 31, "percent_of_heat": 1.9}, {"branch": 3, "at": "q = (1/11, 0, −1/9)", "equivalent_wavevectors": 2, "frequency_cm-1": 28, "speed_km_per_s": 4.1, "lifetime_ps": 16, "percent_of_heat": 1.7}, {"branch": 2, "at": "q = (1/11, 0, 0)", "equivalent_wavevectors": 2, "frequency_cm-1": 14, "speed_km_per_s": 3.3, "lifetime_ps": 25, "percent_of_heat": 1.5}, {"branch": 1, "at": "q = (1/11, 0, 0)", "equivalent_wavevectors": 2, "frequency_cm-1": 11, "speed_km_per_s": 2.3, "lifetime_ps": 44, "percent_of_heat": 1.3}, {"branch": 2, "at": "q = (1/11, −1/9, 0)", "equivalent_wavevectors": 2, "frequency_cm-1": 20, "speed_km_per_s": 2.8, "lifetime_ps": 28, "percent_of_heat": 1.3}], "heat_capacity_weighted_anharmonic_linewidth_percent_of_frequency": 2.2, "cubic_forces_at_classical_thermal_displacements_percent_of_harmonic": 16, "four_phonon_percent_of_heat_carrying_phonons_scattering": 12, "tunnelling_percent_of_conductivity": 11}, "ground_state": {"method": "r²SCAN", "program": "dft", "energy_above_hull_meV_per_atom": 0, "magnetic_order": "none"}, "notes_on_the_results": {"notes": ["The direction of the lowest principal value lies 34° from the normal to a and b.", "The conductivity would be 13% higher without four-phonon scattering, and unchanged in the relaxation-time approximation.", "Our own correction for the longest sound waves, which phono3py's mesh samples poorly, gives 12% of the conductivity.", "The grains' walls are taken to scatter every phonon. The conductivity in grains includes 0.14 W/(m K) of tunnelling, which was calculated again with the walls' scattering added to the modes' widths. The values by axis within one grain include tunnelling.", "Tunnelling isn't calculated again for the mean values without four-phonon scattering and with one isotope of each element, but is held at 0.14 W/(m K).", "By the fitted force constants, the lowest optical mode at Γ is 59 cm⁻¹, moving the atoms mostly along b, with 66% of its kinetic energy on Ba and 24% on S; and the lowest mode of the waves that double the cell, at q = (0, 0, 1/2), is 36 cm⁻¹, moving the atoms mostly along a, with 64% of its kinetic energy on Ba and 25% on S. Under 40 cm⁻¹ the fit can be off by tens of cm⁻¹, and can hide a weak instability. A mode can be low because its atoms are heavy, so these shares needn't show which atom is held most loosely.", "A separate calculation of its harmonic spectrum, by frozen waves, found no imaginary mode at its own wavevectors."]}, "run_times": {"this_property": ["Drawing of randomly displaced supercells: 2 s on 4 vCPUs (AMD EPYC).", "r²SCAN single point, 204 runs: from 4 s (50 atoms, 6 k-points) to 17 s (50 atoms, 16 k-points) on 16 vCPUs, summing to 28 min.", "r²SCAN single point, 96 runs: from 7 s (30 atoms, 2×2×2 k-mesh) to 17 s (30 atoms, 12 k-points) on 4 vCPUs (AMD EPYC), summing to 21 min.", "r²SCAN DFPT permittivity and Born charges with their ground state (10 atoms, 48 k-points, further k-points of its own for the field's response): 14 s on 16 vCPUs (AMD EPYC).", "phono3py and FourPhonon, phonon Boltzmann transport with three-phonon scattering and randomly sampled four-phonon processes, after a fit of force constants to given forces (10 atoms, 891 three-phonon q-points): 20 min on 16 vCPUs (AMD EPYC).", "Together these used 14 vCPU-hours."]}}